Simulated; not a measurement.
{"formula": "Ba3Sc2MoO9", "space_group": "P-3m1", "property": "orbital make-up of the electronic states", "method": {"name": "r²SCAN, with Löwdin's projections of the states", "program": "our DFT code", "known_error": "In our tests on 61 crystals, our DFT code and VASP agreed within 0.05 eV on a centre and 1 point on a share nine times in ten, but another choice of orbitals often changes a share by 10 to 60% of itself, and typically moves a centre by 0.1 eV, or by 0.3 for an early metal's d and 0.7 for a metal's p."}, "notes": ["Our DFT code projects the states on free atoms' orbitals, made orthogonal by Löwdin's method, and our own script averages over energy, so counts and shares are approximate.", "A shell's centre is the mean energy of the middle 80% of its filled states, over all its element's atoms, and its marks are the means around their 10% and 90% points. Its count includes its share of the bonds, so a formally empty shell has one too.", "What a shell has below the lowest energy that is counted, as in the 2s bands of N, O and F, is left out, so its count can be short.", "Energies are from the valence-band top, and states are counted down to −12 eV, or −17 for Ba 5p. A shell may have gaps between its marks, so its centre is a mean and needn't be a level. Weight in a distant band can pull a mark far out, and the centre too.", "The shares of the highest filled and the lowest empty state are means over any states that are degenerate with them. Those within 0.3 eV can differ, since a flatter band nearby can outweigh that state.", "The rest of the states lies in shells that aren't named, such as most elements' outer s, or in no orbital, as between the atoms. Most metals' empty p shells aren't projected on, so their neighbours' counts and shares take in part of that weight.", "The empty d shell of Ba is projected on for the shares, and not for the counts.", "The d shells of Ba and Sc are wide enough to take in part of the neighbours' states, so their weight in the filled states can be too high.", "These states are calculated without spin–orbit coupling, which would split Ba 5p.", "The remaining notes are on the crystal's structure and ground state.", "The gap in r²SCAN is typically 20 to 30% too narrow, by our tests."], "values": {"filled_shells": {"Ba 5p": {"electrons_per_atom": 5.9, "centre_eV": -10.57, "lower_mark_eV": -10.9, "upper_mark_eV": -9.4}, "Sc 3d": {"electrons_per_atom": 1.3, "centre_eV": -2.16, "lower_mark_eV": -4.7, "upper_mark_eV": -1.0}, "Mo 4d": {"electrons_per_atom": 3.4, "centre_eV": -4.35, "lower_mark_eV": -5.0, "upper_mark_eV": -3.6}, "O 2p": {"electrons_per_atom": 5.1, "centre_eV": -1.92, "lower_mark_eV": -4.3, "upper_mark_eV": -0.5}}, "shares_within_0.3_eV_of_the_valence_band_top_percent": {"O 2p": 95, "Ba 5d": 2, "Sc 3d": 1, "the rest": 2}, "shares_within_0.3_eV_of_the_conduction_band_bottom_percent": {"Mo 4d": 57, "O 2p": 26, "Sc 3d": 7, "Ba 5d": 6, "the rest": 4}, "shares_of_the_highest_filled_state_percent": {"O 2p": 99, "the rest": 1}, "shares_of_the_lowest_empty_state_percent": {"Mo 4d": 59, "O 2p": 20, "Sc 3d": 10, "Ba 5d": 7, "the rest": 4}}, "structure": {"cell": {"a": 5.819, "c": 7.14}, "sites": [["Ba", "1a", 0, 0, 0], ["Ba", "2d", "1/3", "2/3", 0.326], ["Sc", "2d", "1/3", "2/3", 0.8433], ["Mo", "1b", 0, 0, 0.5], ["O", "3e", 0.5, 0, 0], ["O", "6i", 0.157, 0.843, 0.6545]], "relaxed_in": "r²SCAN", "starting_structure": "a guess, made by putting other elements into another crystal's structure, and relaxing or resizing it with learned potentials"}, "ground_state": {"method": "r²SCAN", "program": "our DFT code", "energy_above_hull_meV_per_atom": 0, "magnetic_order": "none"}, "notes_on_the_results": {"notes": ["The highest energy at which Ba 5p holds most of the states is −10.20 eV, and the next band begins 5.10 eV above that."]}, "run_times": {"this_property": ["Our DFT code, r²SCAN single point with density of states, 2 runs (15 atoms, 100 k-points, 968-point k-mesh for the density of states): 16 to 17 s each on 16 vCPUs (AMD EPYC).", "Of these, the runs added for the analysis of the shells (methods run: r²SCAN) used 4.3 vCPU-minutes.", "Of these, the runs added for the analysis of the band edges (methods run: r²SCAN) used 4.5 vCPU-minutes.", "A calculation may also rest on runs that weren't added for it."]}}